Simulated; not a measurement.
{"series": "Ordered monolayers: R = benzyl; bare Ir(111); 5.24 molecules per nm²", "what_changes": "the head", "about": "These values are gathered from the members' own records, and the series may have further members that aren't given here. A pair of members is compared in the methods that have both. The methods disagree on it if two put it in opposite orders, each by more than any stated margin, and it's otherwise too close to tell if one is within that margin. Signs are counted likewise. A percentage is null where the mean size is within the margin. Agreement between methods doesn't show that they're right.", "quantities": [{"quantity": "the energy of the equation, per molecule, in eV"}, {"quantity": "the change of work function, in eV", "methods_and_checks": ["Plane-wave PAW DFT in VASP 6.6.1, at 0 K with no vibrations. rev-vdW-DF2 relaxed the structures, and r²SCAN+rVV10, optB88-vdW and BEEF-vdW are single points on those. These calculations missed our marks against measured monolayers, as their changes of work function are off by 69 to 87%, mostly too negative, and their energies are unchecked. A second, harder search of 55 random layers found a packing over 0.1 eV lower for 3 of them, by up to 0.3 eV (16%). It moved their changes of work function, which depend strongly on the packing, by about 0.14 eV (12%) on average, and by up to 1.6 eV."], "members": [{"member": "R–COOH → RCOO* + ½ H₂", "note": "This layer is overcrowded: in rev-vdW-DF2 that of 3.93 per nm², at -1.35 eV a molecule, is lower even per area.", "r²SCAN+rVV10": -2.1, "optB88-vdW": -2.05, "BEEF-vdW": -1.94}, {"member": "R–PO(OH)₂ → RPO₃H* + ½ H₂", "r²SCAN+rVV10": -2.26, "optB88-vdW": -2.26, "BEEF-vdW": -2.14}, {"member": "R–SH → RS* + ½ H₂", "r²SCAN+rVV10": -2.09, "optB88-vdW": -2.08, "BEEF-vdW": -1.97}], "agreement": {"margin": 0.3, "all methods": {"on_each_member's_sign": {"agree": 3, "disagree": 0}, "on_each_pair's_order": {"agree": 0, "disagree": 0, "too_close_to_tell": 3}}}}]}